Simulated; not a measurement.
{"property": "ideal tensile strength", "host": "NiAl", "host_structure": "B2", "load": "tension along [1 0 0]", "hydrostatic_pressure_GPa": -2, "series": ["The ideal strength of B2 NiAl in tension along [1 0 0], by pressure"], "definition": "The crystal is stretched along [1 0 0], which is z, with its atoms and the other five stresses relaxed. The x axis is along [0 1 0]. The pressure, which is negative in tension, is applied first and kept. Strains are from that state, and stresses are beyond it. The ideal strength is the first peak of the true stress against the engineering strain, along a path that keeps the cell's periodicity and the symmetry that the load leaves. It is an upper bound for a crystal with no defects, and real ones usually fail far below it.", "method": "r²SCAN, PBEsol and RPBE each relaxed the crystal and followed its own path, in VASP 6.6.1 (a patched build), in a cell of 2 atoms with 6,750 k-points and Methfessel–Paxton smearing of 0.2 eV. All values are from plane waves to 600 eV and the PAW datasets Ni_sv_GW and Al. Stresses were corrected for the basis's Pulay stress. An optimiser of ours relaxed whatever the load's symmetry leaves free, until what was left should change the stress by about 1% or 0.02 GPa, though a point, even the peak, can be some 6% high where the crystal is about to give way. The highest point was then nudged, within that symmetry, and relaxed again more tightly. A fall of under 2% or 0.12 GPa isn't counted as a peak. The peak is the highest calculated point, so its strain can be off by half a step, and its stress can be about 2% low. The runs had no spin, and at the highest stress a start from parallel moments found no lower state. r²SCAN's path was tested near its highest stress, and further back if it was unstable there. The test took the phonons by finite displacements (Phonopy), at the 16 wavevectors of a supercell of 32 atoms with 216 k-points, and long waves in every direction from the elastic constants under that stress. It misses instabilities at other wavevectors, and any that has healed by that strain. Wavevectors are in the conventional cell's reciprocal vectors. There is no spin–orbit coupling, zero-point motion or temperature.", "known_errors": "Values of this sort haven't been checked against measurements. In a sample of cases, a finer k-mesh with less smearing moved most peaks by under 1%, but several metals' by up to 7%. Where a curve pauses, the mesh can also decide whether that pause counts as the first peak, and so change the value severalfold. Single points in a second code, our DFT code, on the same structures gave most peak stresses within 2%, and all over 1 GPa within 6%. A metal's first slope is less certain than its peak. ", "peak_stress_GPa": {"r2SCAN": 42.3, "PBEsol": 40.2, "RPBE": 33.6}, "strain_at_the_peak_percent": {"r2SCAN": 60.0, "PBEsol": 57.5, "RPBE": 57.5}, "how_the_path_ends": {"r2SCAN, PBEsol and RPBE": "The stress passes through a smooth peak."}, "earlier_instability": "In r²SCAN the path becomes unstable at about 38.1% strain and 29.6 GPa, which is 70% of its highest stress, by a long elastic wave that runs along about (1, 0, 0) in x, y and z and moves the atoms along (0, 1, 0). Beyond that the crystal would leave this path. It may fail there, or turn into a less symmetric form that carries more, which wasn't followed.", "unstrained_crystal": {"space_group": "Pm-3m (221)", "conventional_cell_to_which_the_indices_refer": {"r2SCAN": {"a_ang": 2.871}, "PBEsol": {"a_ang": 2.876}, "RPBE": {"a_ang": 2.929}}, "structure_r2SCAN": {"cell_ang": [[0.0, 0.0, 2.871], [2.871, 0.0, 0.0], [0.0, 2.871, 0.0]], "atoms_ang": ["Ni 0.000 0.000 0.000", "Al 1.436 1.436 1.436"]}}, "path_r2SCAN": {"columns": ["strain_percent", "stress_GPa", "enthalpy_meV_per_atom", "volume_change_percent", "strain_along_x_percent", "strain_along_y_percent", "the_Ni–Ni_bond_that_stretches_most_ang"], "rows": ["0.0 | -0.01 | 0.0 | 0.0 | 0.0 | 0.0 | 2.871", "1.0 | 1.02 | 0.4 | 0.2 | -0.4 | -0.4 | 2.9", "2.5 | 2.28 | 2.2 | 0.5 | -1.0 | -1.0 | 2.943", "5.0 | 4.2 | 8.1 | 1.0 | -1.9 | -1.9 | 3.015", "7.5 | 5.75 | 16.9 | 1.5 | -2.8 | -2.8 | 3.087", "10.0 | 6.89 | 27.9 | 1.9 | -3.7 | -3.7 | 3.158", "12.5 | 8.01 | 40.5 | 2.3 | -4.6 | -4.6 | 3.23", "15.0 | 8.94 | 54.7 | 2.7 | -5.5 | -5.5 | 3.302", "17.5 | 10.2 | 70.4 | 3.2 | -6.3 | -6.3 | 3.374", "20.0 | 11.3 | 87.6 | 3.6 | -7.1 | -7.1 | 3.446", "22.5 | 12.4 | 106.5 | 4.1 | -7.8 | -7.8 | 3.517", "25.0 | 14.2 | 127.1 | 4.7 | -8.5 | -8.5 | 3.589", "27.5 | 16.5 | 150.6 | 5.5 | -9.0 | -9.0 | 3.661", "30.0 | 19.2 | 177.7 | 6.5 | -9.5 | -9.5 | 3.733", "32.5 | 22.6 | 209.1 | 7.8 | -9.8 | -9.8 | 3.805", "35.0 | 25.8 | 245.3 | 9.1 | -10.1 | -10.1 | 3.876", "37.5 | 28.8 | 286.1 | 10.5 | -10.3 | -10.3 | 3.948", "40.0 | 31.8 | 331.1 | 12.1 | -10.5 | -10.5 | 4.02", "42.5 | 34.3 | 379.8 | 13.7 | -10.7 | -10.7 | 4.092", "45.0 | 36.4 | 431.9 | 15.4 | -10.8 | -10.8 | 4.163", "47.5 | 38.3 | 486.7 | 17.0 | -10.9 | -10.9 | 4.235", "50.0 | 39.8 | 543.9 | 18.8 | -11.0 | -11.0 | 4.307", "52.5 | 40.9 | 602.9 | 20.6 | -11.1 | -11.1 | 4.379", "55.0 | 41.6 | 663.0 | 22.3 | -11.2 | -11.2 | 4.451", "57.5 | 42.1 | 723.9 | 24.1 | -11.2 | -11.2 | 4.522", "60.0 | 42.3 | 785.2 | 25.8 | -11.3 | -11.3 | 4.594", "62.5 | 42.1 | 846.4 | 27.6 | -11.4 | -11.4 | 4.666", "65.0 | 41.6 | 907.1 | 29.3 | -11.5 | -11.5 | 4.738", "67.5 | 41.0 | 966.7 | 31.1 | -11.5 | -11.5 | 4.81"]}, "path_PBEsol_strain_percent_and_stress_GPa": "0.0 0.01; 1.0 1.0; 2.5 2.26; 5.0 3.93; 7.5 5.33; 10.0 6.58; 12.5 7.7; 15.0 8.8; 17.5 10.1; 20.0 11.2; 22.5 12.4; 25.0 14.2; 27.5 16.3; 30.0 19.1; 32.5 22.2; 35.0 25.2; 37.5 28.1; 40.0 30.8; 42.5 33.1; 45.0 35.2; 47.5 36.9; 50.0 38.3; 52.5 39.3; 55.0 40.0; 57.5 40.2; 60.0 40.2; 62.5 39.9; 65.0 39.3", "path_RPBE_strain_percent_and_stress_GPa": "0.0 0.01; 1.0 0.84; 2.5 1.88; 5.0 3.31; 7.5 4.52; 10.0 5.55; 12.5 6.52; 15.0 7.44; 17.5 8.52; 20.0 9.55; 22.5 10.7; 25.0 12.2; 27.5 14.1; 30.0 16.3; 32.5 18.9; 35.0 21.5; 37.5 23.9; 40.0 26.1; 42.5 28.1; 45.0 29.8; 47.5 31.2; 50.0 32.3; 52.5 33.1; 55.0 33.5; 57.5 33.6; 60.0 33.5; 62.5 33.2; 65.0 32.6", "at_the_highest_stress_r2SCAN": {"space_group": "P4/mmm (123)", "stresses_xx_yy_zz_yz_xz_xy_GPa_tension_positive": [0.03, 0.03, 42.3, 0.0, 0.0, 0.0], "bonds_in_the_cell_with_their_lengths_unstrained_and_here_ang": ["1 Ni–Ni: 2.87 to 4.59", "1 Al–Al: 2.87 to 4.59", "8 Ni–Al: 2.49 to 2.92", "2 Ni–Ni: 2.87 to 2.55", "2 Al–Al: 2.87 to 2.55"], "structure": {"cell_ang": [[0.0, 0.0, 4.594], [2.547, 0.0, 0.0], [0.0, 2.547, 0.0]], "atoms_ang": ["Ni 0.000 0.000 0.000", "Al 1.273 1.273 2.297"]}}, "run_times": ["r²SCAN relaxation of the crystal, in VASP, 2 runs (2 atoms): 90 to 230 s each on 16 vCPUs (AMD EPYC).", "r²SCAN relaxations along the path, in VASP, 2 runs (2 atoms): 568 to 1,231 s each on 16 vCPUs (AMD EPYC).", "r²SCAN single point at the peak, and a trial of moments, in VASP (2 atoms): 170 s on 16 vCPUs (AMD EPYC).", "r²SCAN phonons and stiffness of the unstrained crystal, in VASP (32 atoms): 2,996 s on 32 vCPUs (AMD EPYC).", "r²SCAN phonons and stiffness of the strained crystal, in VASP, 6 runs (32 atoms): 3,852 to 7,415 s each on 32 vCPUs (AMD EPYC, Intel Xeon).", "PBEsol relaxation of the crystal, in VASP (2 atoms): 29 s on 16 vCPUs (AMD EPYC).", "PBEsol relaxations along the path, in VASP (2 atoms): 499 s on 16 vCPUs (AMD EPYC).", "RPBE relaxation of the crystal, in VASP (2 atoms): 40 s on 16 vCPUs (AMD EPYC).", "RPBE relaxations along the path, in VASP (2 atoms): 636 s on 16 vCPUs (Intel Xeon)."]}